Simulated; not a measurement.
{"material": "Fm-3m TiC(100) on P3₁21 Te(10-10)", "family": "metals on semiconductors and insulators", "design": {"substrate": "Te", "film": "TiC", "fit": 1}, "method": "One abrupt interface between two stoichiometric slabs in vacuum, at 0 K, with the film strained to the substrate. Indices are on the axes of each space group's standard setting. Each crystal was relaxed beforehand in r²SCAN+rVV10 in VASP. The learned potential PET-MAD ranked its faces and endings, and with D3 chose the arrangement, and but for magnetic metals and some other magnets set the film's thinning and inner displacements and each slab's far face, which DFT holds as they are. r²SCAN+rVV10 in our DFT code (PAW, 480 eV, dipole correction) relaxed up to 6 Å on each side of the interface, and the same atoms of each slab alone, for up to three pairs of endings. The values are those of the pair with the highest work of separation less the cost of its two cuts, which is the potential's less what the bare slabs gain in DFT. Band edges are those of the unstrained bulk crystals in HSE06, plus any spin–orbit shift from r²SCAN in VASP, lined up by the atoms' potentials in each slab's middle, and followed to the interface along any field there.", "check_against_measurements": {"summary": "The barriers were compared with published measurements on 249 pairs, whatever face was measured and with a pair's two barriers related by its measured gap, and were 0.45 eV off for electrons and 0.53 for holes (root mean square), with the largest misses on wide gaps. Their differences between two substrates under one metal beat predicting none, though for electrons only narrowly without the gaps of over 5 eV, but those between two metals on one substrate didn't: they were 0.44 eV off against 0.38, though 70% of those measured at 0.2 eV or more had the right sign. The works were compared with those of 62 pairs, mostly from liquid drops on ceramics or glass and then raised by 28% (the median by which the solid metals' calculated surface energies exceed their liquids' measured surface tensions), and were 0.76 J/m² too high on average, most of all on nitrides, SiC and diamond, and their differences were worse than predicting none (1.04 against 0.54 J/m²). The dipole is unchecked. Where two metals' barriers were calculated to differ by 0.65 eV or more, the measured difference was typically a third of that, so a ranking of metals is the calculation's, and may not hold in real contacts. The 25 electron barriers that were calculated at 0.6 eV or less, with 1.5 eV or more for holes, were 0.5 eV too low on average. About a fifth of the library was added after this comparison: most of its magnets, ordered alloys and semimetals, every crystal of over 24 atoms, and those with Pr, Nd or a noble gas. Eleven electron barriers with those metals, seven of them Cr's, were then 0.77 eV off, or 0.43 without Cr on BN, which was 2.2 eV too low. Three more were stopped unfinished.", "properties": {"electron barrier": {"bar": "missed, with an error in a change of substrate of 0.63 eV, against a bar of 0.40 and 1.31 for predicting no change", "least_change_taken_as_resolved": "0.65 eV"}, "hole barrier": {"bar": "missed, with an error in a change of substrate of 0.80 eV, against a bar of 0.40 and 1.71 for predicting no change", "least_change_taken_as_resolved": "0.8 eV"}}, "failed": {"a barrier's change between two metals on one substrate": "an error of 0.44 eV, against a bar of 0.40 and 0.38 for predicting no change", "work of separation": "an error in a change of 1.04 J/m², against a bar of 0.45 and 0.54 for predicting no change"}}, "warnings": ["Nothing tests how far the two crystals would react in time, or whether this interface could be grown. Other faces, endings or oxygen contents can give very different values."], "caution": "Some of these results are doubtful; see the notes after them.", "substrate": {"formula": "Te", "space_group": "P3_121", "lattice_lengths_A": [4.467, 4.467, 5.95], "face": "(10-10)", "cells_in_the_ending": 1, "outer_planes_before_relaxing": "Te, Te at 1.0 Å, Te at 2.1 Å", "hse06_gap_eV": 0.41, "r2scan_rvv10_gap_without_spin_orbit_coupling_eV": 0.34, "spin_orbit_coupling_included": true, "bare_ionisation_energy_eV": 4.7, "bare_electron_affinity_eV": 4.29}, "film": {"formula": "TiC", "space_group": "Fm-3m", "lattice_lengths_A": [4.326, 4.326, 4.326], "face": "(100)", "cells_in_the_ending": 1, "outer_planes_before_relaxing": "TiC, TiC at 2.2 Å", "on_the_relaxed_bare_face": "each element's outermost atom lies at a depth of 0.0 Å for C and 0.1 Å for Ti", "note": "The lattice lengths are the unstrained crystal's, and the bare levels the strained film's.", "bare_work_function_eV": 4.56}, "fit": "6 cells of TiC(100) on 2 of Te(10-10), with [011] along [0001], in 53.2 Å² and 108 atoms; the film is strained by −2.6% and −2.7% in the plane and +1.5% along its normal", "values": {"electron_barrier_eV": 0.41, "hole_barrier_eV": -0.0, "work_of_separation_J_per_m2": 0.56, "shortest_distance_across_A": 2.56, "interface_dipole_eV": -0.14}, "standard_errors": {}, "definitions": {"electron_barrier_eV": "The substrate's conduction edge less the Fermi level.", "hole_barrier_eV": "The Fermi level less the substrate's valence edge.", "work_of_separation_J_per_m2": "The energy to part the interface into two relaxed slabs, with the film still strained.", "shortest_distance_across_A": "The shortest distance between an atom of the substrate and one of the film.", "interface_dipole_eV": "How far joining raises the film's levels against the substrate's, from where a common vacuum level puts them."}, "search": ["the learned potential PET-MAD, with D3's dispersion, relaxed 32 placings, and has a work of separation of 0.68 J/m² for this one", "Te ends, before relaxing and in one cell of its face, in Te, Te at 1.0 Å, Te at 2.1 Å", "TiC ends, before relaxing and in one cell of its face, in TiC, TiC at 2.2 Å"], "other_endings": [], "bonding": "shortest distance across 2.56 Å (C–Te, the film's atom first); contacts within 1.17 times their covalent radii and 0.7 Å of both atoms' shortest: Ti–Te 5.6 per nm² at 2.87–2.98 Å", "structure": {"cell_A": [[0.0, 5.95, 0.0], [-8.933, 0.0, 0.0], [0.0, 0.0, 48.0]], "symbols": "Te Te Te Te Te Te Te Te Te Te Te Te Te Te Te Te Te Te Te Te Te Te Te Te Te Te Te Te Te Te Te Te Te Te Te Te Ti C Ti C Ti C Ti C Ti C Ti C Ti C Ti C Ti C Ti C Ti C Ti C Ti C Ti C Ti C Ti C Ti C Ti C Ti C Ti C Ti C Ti C Ti C Ti C Ti C Ti C Ti C Ti C Ti C Ti C Ti C Ti C Ti C Ti C Ti C Ti C", "substrate_atoms": 36, "positions_from_the_learned_potential_A": [[-1.72, 5.84, 6.55], [-3.4, 1.9, 7.47], [-1.65, 3.88, 8.58], [-3.89, 5.94, 10.48], [-1.18, 1.98, 11.49], [-3.87, 3.97, 12.51], [-1.64, 0.0, 14.33], [-3.42, 1.98, 15.36], [-1.64, 3.97, 16.38], [-3.87, 0.0, 18.2], [-1.18, 1.98, 19.22], [-3.87, 3.97, 20.25], [-1.64, 0.0, 22.07], [-3.42, 1.98, 23.09], [-1.67, 3.98, 24.15], [-3.98, 0.08, 25.88], [-1.12, 1.69, 27.29], [-3.73, 3.95, 27.73], [-6.18, 5.84, 6.55], [-7.86, 1.9, 7.47], [-6.12, 3.88, 8.58], [-8.36, 5.94, 10.48], [-5.65, 1.98, 11.49], [-8.34, 3.97, 12.51], [-6.11, 0.0, 14.33], [-7.88, 1.98, 15.36], [-6.11, 3.97, 16.38], [-8.34, 0.0, 18.2], [-5.65, 1.98, 19.22], [-8.34, 3.97, 20.25], [-6.11, 0.0, 22.07], [-7.88, 1.98, 23.09], [-6.15, 3.95, 24.12], [-8.3, 5.92, 26.05], [-5.69, 1.97, 27.08], [-8.48, 3.93, 28.2], [-5.45, 2.96, 41.33], [-6.94, 1.47, 41.45], [-6.94, 1.47, 39.21], [-5.45, 2.96, 39.23], [-5.45, 2.96, 37.04], [-6.94, 1.47, 37.06], [-6.94, 1.47, 34.86], [-5.45, 2.96, 34.86], [-5.44, 2.96, 32.7], [-6.94, 1.47, 32.67], [-6.92, 1.47, 30.57], [-5.46, 2.96, 30.53], [-2.47, 2.96, 41.33], [-3.96, 1.47, 41.45], [-3.96, 1.47, 39.21], [-2.47, 2.96, 39.23], [-2.47, 2.96, 37.04], [-3.96, 1.47, 37.06], [-3.96, 1.47, 34.87], [-2.47, 2.96, 34.86], [-2.47, 2.96, 32.68], [-3.96, 1.47, 32.67], [-3.97, 1.48, 30.58], [-2.47, 2.95, 30.48], [-8.43, 2.96, 41.33], [-0.98, 1.47, 41.45], [-0.98, 1.47, 39.21], [-8.43, 2.96, 39.23], [-8.43, 2.96, 37.04], [-0.98, 1.47, 37.06], [-0.98, 1.47, 34.86], [-8.43, 2.96, 34.86], [-8.44, 2.96, 32.7], [-0.98, 1.47, 32.65], [-0.99, 1.47, 30.48], [-8.42, 2.94, 30.47], [-5.45, 5.94, 41.33], [-6.94, 4.45, 41.45], [-6.94, 4.45, 39.21], [-5.45, 5.93, 39.23], [-5.45, 5.94, 37.04], [-6.94, 4.45, 37.06], [-6.94, 4.45, 34.87], [-5.45, 5.93, 34.86], [-5.44, 5.93, 32.7], [-6.94, 4.45, 32.68], [-6.92, 4.46, 30.6], [-5.45, 5.93, 30.5], [-2.47, 5.94, 41.33], [-3.96, 4.45, 41.45], [-3.96, 4.45, 39.21], [-2.47, 5.93, 39.23], [-2.47, 5.94, 37.04], [-3.96, 4.45, 37.06], [-3.96, 4.45, 34.86], [-2.47, 5.93, 34.85], [-2.47, 5.94, 32.69], [-3.96, 4.45, 32.68], [-3.97, 4.46, 30.52], [-2.48, 5.93, 30.47], [-8.43, 5.94, 41.33], [-0.98, 4.45, 41.45], [-0.98, 4.45, 39.21], [-8.43, 5.93, 39.23], [-8.43, 5.94, 37.04], [-0.98, 4.45, 37.06], [-0.98, 4.45, 34.87], [-8.43, 5.93, 34.86], [-8.44, 5.94, 32.69], [-0.98, 4.44, 32.67], [-1.01, 4.46, 30.56], [-8.42, 0.0, 30.49]], "relaxed_positions_A": [[-1.72, 5.84, 6.55], [-3.4, 1.9, 7.47], [-1.65, 3.88, 8.58], [-3.89, 5.94, 10.48], [-1.18, 1.98, 11.49], [-3.87, 3.97, 12.51], [-1.64, 0.0, 14.33], [-3.42, 1.98, 15.36], [-1.64, 3.97, 16.38], [-3.87, 0.0, 18.2], [-1.18, 1.98, 19.22], [-3.87, 3.97, 20.25], [-1.64, 0.0, 22.07], [-3.42, 1.98, 23.09], [-1.63, 3.97, 24.13], [-3.9, 0.02, 25.83], [-1.13, 1.74, 27.07], [-3.75, 3.88, 27.73], [-6.18, 5.84, 6.55], [-7.86, 1.9, 7.47], [-6.12, 3.88, 8.58], [-8.36, 5.94, 10.48], [-5.65, 1.98, 11.49], [-8.34, 3.97, 12.51], [-6.11, 0.0, 14.33], [-7.88, 1.98, 15.36], [-6.11, 3.97, 16.38], [-8.34, 0.0, 18.2], [-5.65, 1.98, 19.22], [-8.34, 3.97, 20.25], [-6.11, 0.0, 22.07], [-7.88, 1.98, 23.09], [-6.11, 3.95, 24.11], [-8.27, 5.86, 25.96], [-5.69, 1.9, 26.99], [-8.51, 3.91, 28.14], [-5.46, 2.95, 41.38], [-6.95, 1.47, 41.49], [-6.95, 1.47, 39.26], [-5.46, 2.95, 39.28], [-5.46, 2.96, 37.09], [-6.95, 1.47, 37.1], [-6.95, 1.47, 34.91], [-5.46, 2.95, 34.9], [-5.46, 2.96, 32.74], [-6.95, 1.47, 32.71], [-6.93, 1.46, 30.6], [-5.46, 2.94, 30.53], [-2.48, 2.95, 41.38], [-3.97, 1.47, 41.49], [-3.97, 1.47, 39.26], [-2.48, 2.95, 39.28], [-2.48, 2.96, 37.09], [-3.97, 1.47, 37.1], [-3.97, 1.47, 34.91], [-2.48, 2.95, 34.9], [-2.48, 2.96, 32.73], [-3.97, 1.47, 32.71], [-3.98, 1.47, 30.61], [-2.49, 2.94, 30.5], [-8.44, 2.95, 41.38], [-0.99, 1.47, 41.49], [-0.99, 1.47, 39.26], [-8.44, 2.95, 39.28], [-8.44, 2.96, 37.09], [-0.99, 1.47, 37.1], [-0.99, 1.47, 34.9], [-8.44, 2.96, 34.9], [-8.44, 2.96, 32.73], [-0.99, 1.47, 32.69], [-1.0, 1.47, 30.55], [-8.43, 2.93, 30.5], [-5.46, 5.93, 41.38], [-6.95, 4.44, 41.49], [-6.95, 4.44, 39.26], [-5.46, 5.93, 39.28], [-5.46, 5.93, 37.09], [-6.95, 4.44, 37.1], [-6.95, 4.44, 34.91], [-5.46, 5.93, 34.9], [-5.46, 5.93, 32.75], [-6.95, 4.44, 32.71], [-6.93, 4.45, 30.62], [-5.46, 5.92, 30.52], [-2.48, 5.93, 41.38], [-3.97, 4.44, 41.49], [-3.97, 4.44, 39.26], [-2.48, 5.93, 39.28], [-2.48, 5.93, 37.09], [-3.97, 4.44, 37.1], [-3.97, 4.44, 34.91], [-2.48, 5.93, 34.9], [-2.48, 5.93, 32.73], [-3.97, 4.44, 32.72], [-3.98, 4.45, 30.57], [-2.49, 5.92, 30.49], [-8.44, 5.93, 41.38], [-0.99, 4.44, 41.49], [-0.99, 4.44, 39.26], [-8.44, 5.93, 39.28], [-8.44, 5.93, 37.09], [-0.99, 4.44, 37.1], [-0.99, 4.44, 34.91], [-8.44, 5.93, 34.9], [-8.44, 5.93, 32.73], [-0.99, 4.44, 32.7], [-1.0, 4.46, 30.57], [-8.42, -0.02, 30.5]], "largest_force_eV_per_A": 0.052}, "notes_on_the_results": {"known_limit": "Against measurements of liquid metals on crystals with a gap, this method's works of separation did worse than predicting no change. They are those of ideal, clean faces, and can be many times the measured ones, above all on diamond, SiC and nitrides. ", "warnings": ["A negative barrier's size isn't reliable, since the edges were corrected after the charge had settled, and the k-mesh misses the band's extremum. It means that there is little or no barrier, and that the other is about the gap."]}, "run_times": ["structure search with the learned potential PET-MAD and D3 (108 atoms): 92 s on 16 vCPUs (Intel Xeon).", "r²SCAN+rVV10 potentials and edges of a bulk crystal in our DFT code (3 atoms): 4 s on 16 vCPUs (AMD EPYC).", "HSE06 band edges of a bulk crystal in our DFT code (3 atoms): 7 s on 16 vCPUs (AMD EPYC).", "r²SCAN+rVV10 relaxation of a slab in our DFT code, 3 runs (36 to 108 atoms): 36 to 432 s each on 16 vCPUs (AMD EPYC, Intel Xeon).", "r²SCAN+rVV10 single point of a slab in our DFT code, 3 runs (36 to 108 atoms): 37 to 285 s each on 16 vCPUs (AMD EPYC, Intel Xeon)."]}